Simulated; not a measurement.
{"title": "Diffusion of Ni through NbSi₂, as an interstitial", "series": ["Guests in NbSi₂, between the sites", "Ni in silicides, between the sites"], "method": "Plane-wave PAW DFT in our DFT code, in a neutral periodic cell of the ideal crystal, of fixed size, at 0 K, with no zero-point energy or spin–orbit coupling. The learned potential PET-OMat-S 1.0 proposed starting structures, and gives none of the values. r²SCAN relaxed them with quicker settings: a 2×2×2 k-mesh, a smearing of 0.2 eV, coarser grids, larger cores for a host's late metals, and plane waves that fade out around 390 eV. r²SCAN's energies are single points at those structures, on a 5×5×5 mesh (interpolated from a coarser one) with that cutoff at 510 eV and a search for lower electronic and magnetic states, and are extrapolated from a smearing of 0.1 eV to none. PBEsol, RPBE and optB86b-vdW gave single points on the coarse mesh, with spin only where r²SCAN has moments and with those structures stretched to each one's own lattice, and take r²SCAN's correction for the mesh.", "search": "The potential found 7 forms and tried 20 paths between them. r²SCAN then made 10 relaxations, screened the saddles that could matter by single points, and made 4 climbing-image elastic bands, from bent starts. No saddle's vibrations were calculated. The search lets the guest push out a host atom that stays near, but adds no other defect to the ideal crystal. This is diffusion through the perfect lattice, while in a real film grain boundaries are often much faster.", "definitions": "The migration barrier is the highest saddle of the lowest path found on which the guest can travel without end, over the defect's lowest form. The highest saddle over the guest's own element is the solution energy plus the barrier. The guest comes from face-centred cubic Ni, whose atoms' moments, in μB, are 0.7 in r²SCAN, 0.6 in PBEsol, 0.7 in RPBE and 0.6 in optB86b-vdW. A relaxation volume is by how much the defect would swell the crystal at a fixed shape (which the bulk modulus also assumes), and directions are on the conventional cell's three axes.", "known_errors": "Interstitials' barriers in compounds haven't been checked against measurements. In tests, a final mesh 1.6 times as dense moved 9 barriers by 0.01 eV on average (0.4% of their size, and 0.03 eV at most), and 21 vacancies' formation energies by 0.03 eV on average (1.4% of their size, and 0.13 eV at most). Cells of twice the size moved 14 barriers by 0.09 eV on average (3.0% of their size, and 0.39 eV at most), and 12 vacancies' formation energies by 0.07 eV on average (2.3% of their size, and 0.29 eV at most). VASP in our DFT code's place moved 7 barriers by 0.01 eV on average (0.3% of their size, and 0.02 eV at most), and 4 vacancies' formation energies by 0.01 eV on average (0.3% of their size, and 0.02 eV at most). The search can miss a lower path or form. Of 53 routes that a test searched again, twice as hard and with other potentials, 4 ended with a saddle or a resting form over 0.1 eV lower, and 2 with one that much higher, by up to 23% of the barrier. ", "host": {"name": "NbSi₂", "structure": "CrSi₂ type", "space_group": "P6_222 (180)", "r²SCAN lattice constants, Å": [4.795, 4.795, 6.582], "r²SCAN bulk modulus, GPa": 185, "supercell": "162 sites, at least 13.16 Å from their images", "formation energy, eV per atom": {"r²SCAN": -0.53, "PBEsol": -0.66, "RPBE": -0.53, "optB86b-vdW": -0.53}, "r²SCAN mean Bader charges, e": {"Nb": 0.9, "Si": -0.45}, "r²SCAN chemical potentials, in eV from the pure elements'": {"Nb-rich": {"Nb": 0.0, "Si": -0.8}, "Si-rich": {"Nb": -1.6, "Si": 0.0}}}, "values": {"migration barrier, eV": {"r²SCAN": 2.24, "PBEsol": 2.16, "RPBE": 2.02, "optB86b-vdW": 2.13}, "solution energy, eV": {"r²SCAN": 0.84, "PBEsol": 0.92, "RPBE": 0.96, "optB86b-vdW": 0.84}, "highest saddle over the guest's own element, eV": {"r²SCAN": 3.08, "PBEsol": 3.08, "RPBE": 2.98, "optB86b-vdW": 2.97}, "directions": "That barrier is for travel along [1 0 0] or any equivalent.", "migration barrier in all three dimensions, eV": {"r²SCAN": 2.5, "PBEsol": 2.47, "RPBE": 2.28, "optB86b-vdW": 2.37}, "agreement": "r²SCAN, PBEsol, RPBE and optB86b-vdW put the migration barrier from 2.02 to 2.24 eV, a spread of 10% of r²SCAN's value."}, "rates": {"about": "Each is log₁₀ of a rate in s⁻¹, as ν exp(−E/kT) with that functional's energy. ν is 5.7 THz, the frequency in a sine-shaped well of the limiting hop's r²SCAN height, length and mass. That leaves out the entropy and the number of equivalent hops, which can add two or more decades, and an error of 0.1 eV is 0.75 decades at 400 °C.", "one interstitial's passages over the highest saddle": {"100 °C": {"r²SCAN": -17.5, "PBEsol": -16.4, "RPBE": -14.6, "optB86b-vdW": -16.0}, "400 °C": {"r²SCAN": -4.0, "PBEsol": -3.4, "RPBE": -2.4, "optB86b-vdW": -3.2}, "800 °C": {"r²SCAN": 2.2, "PBEsol": 2.6, "RPBE": 3.3, "optB86b-vdW": 2.8}}}, "the lowest form, in r²SCAN": {"form": "The guest lies off the sites, 1.71 Å from the nearest.", "guest's nearest atoms' distances, Å": {"Si": [2.08, 2.08, 2.08, 2.08], "Nb": [2.67, 2.67, 2.67, 2.67]}, "guest's Bader charge, e": -2.09, "guest's Bader volume, Å³": 15.1, "guest's moment, μB": 0.0, "relaxation volume, Å³": 15.4, "atoms around the guest (x y z from it, Å)": "Si 1.33 -0.93 -1.30; Si -1.33 -0.93 1.30; Si -1.33 0.93 -1.30; Si 1.33 0.93 1.30; Nb -1.19 2.11 1.12; Nb 1.19 -2.11 1.12; Nb 1.19 2.11 -1.12; Nb -1.20 -2.11 -1.12"}, "the highest saddle, in r²SCAN": {"on a hop in which": "the guest moves 2.4 Å", "guest's nearest atoms' distances, Å": {"Si": [2.06, 2.2, 2.34], "Nb": [2.48, 2.64]}, "guest's moment, μB": 0.0, "relaxation volume, Å³": 14.2, "atoms around the guest (x y z from it, Å)": "Si 1.33 -1.04 1.18; Si -1.02 0.32 -1.92; Si 0.26 2.29 0.38; Nb -2.23 1.03 0.39; Nb 1.53 -1.13 -1.83; Si -2.04 -1.78 0.35; Si 1.38 1.60 -1.77; Nb 2.69 0.99 0.39; Nb -0.89 -1.09 2.60; Si -0.88 1.63 2.55; Si 1.42 0.53 2.81; Si -0.97 -2.51 -1.81; Nb 0.29 -3.23 0.38"}, "path": {"about": "Energies here are r²SCAN's with the quicker settings, over form A, which is the lowest with the final ones. These hops can be repeated without end, and each round advances the guest by 4.79 Å along [1 0 0] on average.", "forms": {"A": {"energy, eV": 0.0, "form": "The guest lies off the sites, 1.71 Å from the nearest."}, "B": {"energy, eV": 0.05, "form": "The guest lies off the sites, 1.79 Å from the nearest."}}, "hops": [{"from": "A", "to": "B", "in which": "the guest moves 2.4 Å", "top, eV": 2.28}, {"from": "B", "to": "A", "in which": "the guest moves 2.4 Å", "top, eV": 2.28}]}, "run_times": ["r²SCAN relaxation of the perfect supercell, in our DFT code (162 atoms): 75 s on 16 vCPUs (AMD EPYC).", "r²SCAN single points at the full cutoff, on the fine mesh with a search for lower electronic states, and on the coarse mesh, in our DFT code, 5 runs (162 to 163 atoms): 41 to 46 s each on one H100.", "single points in PBEsol, RPBE, optB86b-vdW, in our DFT code, 2 runs (162 to 163 atoms): 11 to 34 s each on one H100.", "relaxations of a reference crystal or molecule in each functional, in our DFT code, 8 runs (1 to 9 atoms): 6 to 70 s each on 8 vCPUs (AMD EPYC, AMD EPYC 9755).", "a search for forms and paths with the learned potential PET-OMat-S 1.0, which only proposes structures (163 atoms): 945 s on 8 vCPUs (AMD EPYC).", "a stretch of the search for the lowest path, which is many r²SCAN relaxations and elastic bands, in our DFT code (163 atoms): 135 s on one H100."]}